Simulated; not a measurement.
{"formula": "Tl2CaBr4", "space_group": "Pbam", "property": "orbital make-up of the electronic states", "method": {"name": "r²SCAN+rVV10, with Löwdin's projections of the states", "program": "our DFT code", "known_error": "In our tests on 61 crystals, our DFT code and VASP agreed within 0.05 eV on a centre and 1 point on a share nine times in ten, but another choice of orbitals often changes a share by 10 to 60% of itself, and typically moves a centre by 0.1 eV, or by 0.3 for an early metal's d and 0.7 for a metal's p."}, "notes": ["Our DFT code projects the states on free atoms' orbitals, made orthogonal by Löwdin's method, and our own script averages over energy, so counts and shares are approximate.", "A shell's centre is the mean energy of the middle 80% of its filled states, over all its element's atoms, and its marks are the means around their 10% and 90% points. Its count includes its share of the bonds, so a formally empty shell has one too.", "Energies are from the valence-band top, and states are counted down to −17 eV. A shell may have gaps between its marks, so its centre is a mean and needn't be a level. Weight in a distant band can pull a mark far out, and the centre too.", "The shares of the highest filled and the lowest empty state are means over any states that are degenerate with them. Those within 0.3 eV can differ, since a flatter band nearby can outweigh that state.", "The rest of the states lies in shells that aren't named, such as most elements' outer s, or in no orbital, as between the atoms. Most metals' empty p shells aren't projected on, so their neighbours' counts and shares take in part of that weight.", "The empty d shell of Ca is projected on for the shares, and not for the counts.", "The d shell of Ca is wide enough to take in part of the neighbours' states, so its weight in the filled states can be too high.", "These states are calculated without spin–orbit coupling, which would split Br 4p and Tl 6p.", "The remaining notes are on the crystal's structure and ground state.", "Without spin–orbit coupling, the gap in r²SCAN+rVV10 of a halide of Tl or Pb is typically about 10% too narrow.", "With spin–orbit coupling a gap in r²SCAN+rVV10 is usually too narrow, so it needn't be nearer the real one than the gap without."], "structure": {"cell": {"a": 8.436, "b": 12.853, "c": 4.384}, "sites": [["Tl", "4g", 0.0841, 0.3235, 0], ["Ca", "2b", 0, 0, 0.5], ["Br", "4g", 0.2108, 0.0603, 0], ["Br", "4h", 0.1342, 0.7966, 0.5]], "relaxed_in": "r²SCAN+rVV10", "starting_structure": "a guess, made by putting other elements into another crystal's structure, and relaxing or resizing it with learned potentials"}, "values": {"filled_shells": {"Tl 6s": {"electrons_per_atom": 2.0, "centre_eV": -3.49, "lower_mark_eV": -4.8, "upper_mark_eV": -0.5}, "Tl 6p": {"electrons_per_atom": 0.8, "centre_eV": null, "lower_mark_eV": null, "upper_mark_eV": -1.2}, "Br 4p": {"electrons_per_atom": 5.5, "centre_eV": -1.75, "lower_mark_eV": -3.1, "upper_mark_eV": -0.8}}, "shares_within_0.3_eV_of_the_valence_band_top_percent": {"Br 4p": 65, "Tl 6s": 31, "Tl 6p": 2, "Ca 3d": 1, "the rest": 1}, "shares_within_0.3_eV_of_the_conduction_band_bottom_percent": {"Tl 6p": 79, "Br 4p": 6, "Ca 3d": 2, "Tl 6s": 1, "the rest": 12}, "shares_of_the_highest_filled_state_percent": {"Br 4p": 66, "Tl 6s": 32, "Tl 6p": 2, "the rest": 1}, "shares_of_the_lowest_empty_state_percent": {"Tl 6p": 79, "Br 4p": 5, "Ca 3d": 4, "the rest": 12}}, "ground_state": {"method": "r²SCAN+rVV10", "program": "our DFT code", "energy_above_hull_meV_per_atom": 14, "magnetic_order": "none"}, "notes_on_the_results": {"notes": ["Part of Tl 6p lies far down, among the s bands, which pull its lower mark down to −14.0 eV, and can pull its centre too, which comes out at −4.13 eV, so neither is given as a value."]}, "run_times": {"this_property": ["Our DFT code, r²SCAN+rVV10 single point with density of states, 2 runs (14 atoms, 54 k-points, 455-point k-mesh for the density of states): 42 to 46 s each on 16 vCPUs (Intel Xeon).", "Of these, the runs added for the analysis of the shells (methods run: r²SCAN+rVV10) used 11 vCPU-minutes.", "Of these, the runs added for the analysis of the band edges (methods run: r²SCAN+rVV10) used 12 vCPU-minutes.", "A calculation may also rest on runs that weren't added for it."]}}